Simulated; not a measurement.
{"formula": "V6Mo", "space_group": "C2/m", "property": "magnetic ground state among collinear orders", "method": {"name": "r²SCAN", "program": "dft", "known_error": "On metals of V to Ni other than oxides and halides in our tests, it told rightly whether a magnet has a net moment or is an antiferromagnet in 82 of 96, made strong magnets' net moments 14% too large on average, and gave moments to 13 of 22 that have no magnetic order. Its competing phases and elements may have used any of our builds. Put on one zero, their energies agreed within 0.13 meV per atom in nine of ten, but about one magnetic run in fifty ended in another state."}, "notes": ["The moments are spins alone, and a site's is that within a sphere whose radius is about 0.4 of its atom's shortest bond.", "A label such as V1 counts that element's sites, in the structure's order.", "Plain r²SCAN's moments in the antiferromagnetic metals that we tested were about right where the measured ones are large, but 1 to 2 μB too high where those are about 2 μB or less. Plain r²SCAN also gives moments, small or large, to many metals that have no magnetic order."], "caution": "Some of these results are doubtful; see the notes after them.", "structure": {"cell": {"a": 9.125, "b": 4.202, "c": 5.02, "beta": 96.53}, "sites": [["V", "4i", 0.1441, 0, 0.58], ["V", "4i", 0.2799, 0, 0.1455], ["V", "4i", 0.4297, 0, 0.7122], ["Mo", "2a", 0, 0, 0]], "relaxed_in": "r²SCAN", "starting_structure": "a guess, made by putting other elements into another crystal's structure, and relaxing or resizing it with learned potentials"}, "values": {"magnetic_order": "antiferromagnetic", "kind_of_order_is_decided_in_this_method": false, "net_moment_μB_per_formula_unit": 0.0, "site_moments_μB": {"V1": [0.66, -0.66], "V2": [0.15, -0.15], "V3": [0.43, -0.43]}, "list_of_orders": [{"order": "the ground state's order (spins opposed in 2/3 of the V1–V3 pairs at 2.61 Å)", "energy_meV_per_magnetic_atom": -4.7}, {"order": "no moments", "energy_meV_per_magnetic_atom": 0}]}, "ground_state": {"method": "r²SCAN", "program": "dft", "energy_above_hull_meV_per_atom": 7}, "notes_on_the_results": {"notes": ["By their coarse meshes of k-points, the list's energies can be several meV off.", "The magnetic order is undecided, since the lowest states are too close to rank with confidence. One of them has a net moment of 0.3 μB per formula unit, and the values are for another. Spins are opposed in 2/3 of the V1–V3 pairs at 2.61 Å and in none of the V3–V3 pairs at 2.61 Å.", "This is the lowest state found from 18 collinear starts. The list's distances and energies, per magnetic atom, are from rougher runs with fewer k-points, on one structure close to the final one. With the two compared states relaxed and with the full k-points, this state lies 2.1 meV per magnetic atom below parallel spins. The atoms that count as magnetic here are 2/3 of the V."]}}